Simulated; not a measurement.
{"series": "The (111) films of RuAl (CsCl type) with both faces ending in Al, with O on the upper face", "what_changes": "the thickness", "about": "These values are gathered from the members' own records, and the series may have further members that aren't given here. A pair of members is compared in the methods that have both. The methods disagree on it if two put it in opposite orders, each by more than any stated margin, and it's otherwise too close to tell if one is within that margin. Signs are counted likewise. A percentage is null where the mean size is within the margin. Agreement between methods doesn't show that they're right.", "quantities": [{"quantity": "the ballistic conductance per area along [10-1], in 1/(fΩ m²)", "methods_and_checks": ["Plane-wave DFT in VASP, for perfect, free-standing cuts through the crystal, relaxed in r²SCAN, and scaled to each other method's lattice. The cover has one atom in each repeat of the bare film, or 6.5 per nm². It's perfectly ordered, so it changes the bands but scatters nothing. Its atoms lie 4.2 Å apart, in rows that are 3.7 Å apart and run at 0° to [10-1] and 90° to [1-21]. Sizes are nominal. The ballistic conductance counts the open channels at 300 K, and isn't a resistivity. It hasn't been checked against measurements."], "members": [{"member": "0.78 nm, of Al5Ru4O", "r²SCAN": 0.449, "PBEsol": 0.442, "RPBE": 0.434}, {"member": "1.12 nm, of Al7Ru6O", "r²SCAN": 0.759, "PBEsol": 0.77, "RPBE": 0.742}], "agreement": {"margin": 0.04, "all methods": {"on_each_member's_sign": {"agree": 2, "disagree": 0}, "on_each_pair's_order": {"agree": 1, "disagree": 0}}, "PBEsol against r²SCAN": {"on_each_member's_sign": {"agree": 2, "disagree": 0}, "on_each_pair's_order": {"agree": 1, "disagree": 0}, "mean_difference": 0.002, "mean_absolute_difference_as_percent_of_the_mean_size": 1.5, "mean_absolute_difference_in_changes_between_members_as_percent_of_their_mean_size": 5.8}, "RPBE against r²SCAN": {"on_each_member's_sign": {"agree": 2, "disagree": 0}, "on_each_pair's_order": {"agree": 1, "disagree": 0}, "mean_difference": -0.016, "mean_absolute_difference_as_percent_of_the_mean_size": 2.6, "mean_absolute_difference_in_changes_between_members_as_percent_of_their_mean_size": 0.6}}}, {"quantity": "the ballistic conductance per area along [1-21], in 1/(fΩ m²)", "methods_and_checks": ["Plane-wave DFT in VASP, for perfect, free-standing cuts through the crystal, relaxed in r²SCAN, and scaled to each other method's lattice. The cover has one atom in each repeat of the bare film, or 6.5 per nm². It's perfectly ordered, so it changes the bands but scatters nothing. Its atoms lie 4.2 Å apart, in rows that are 3.7 Å apart and run at 0° to [10-1] and 90° to [1-21]. Sizes are nominal. The ballistic conductance counts the open channels at 300 K, and isn't a resistivity. It hasn't been checked against measurements."], "members": [{"member": "0.78 nm, of Al5Ru4O", "r²SCAN": 0.565, "PBEsol": 0.559, "RPBE": 0.545}, {"member": "1.12 nm, of Al7Ru6O", "r²SCAN": 0.552, "PBEsol": 0.554, "RPBE": 0.535}], "agreement": {"margin": 0.04, "all methods": {"on_each_member's_sign": {"agree": 2, "disagree": 0}, "on_each_pair's_order": {"agree": 0, "disagree": 0, "too_close_to_tell": 1}}, "PBEsol against r²SCAN": {"on_each_member's_sign": {"agree": 2, "disagree": 0}, "on_each_pair's_order": {"agree": 0, "disagree": 0, "too_close_to_tell": 1}, "mean_difference": -0.002, "mean_absolute_difference_as_percent_of_the_mean_size": 0.7, "mean_absolute_difference_in_changes_between_members_as_percent_of_their_mean_size": null}, "RPBE against r²SCAN": {"on_each_member's_sign": {"agree": 2, "disagree": 0}, "on_each_pair's_order": {"agree": 0, "disagree": 0, "too_close_to_tell": 1}, "mean_difference": -0.0185, "mean_absolute_difference_as_percent_of_the_mean_size": 3.3, "mean_absolute_difference_in_changes_between_members_as_percent_of_their_mean_size": null}}}, {"quantity": "the adsorption energy over half a molecule, in eV", "methods_and_checks": ["Plane-wave DFT in VASP, for perfect, free-standing cuts through the crystal, relaxed in r²SCAN, and scaled to each other method's lattice. The cover has one atom in each repeat of the bare film, or 6.5 per nm². It's perfectly ordered, so it changes the bands but scatters nothing. Its atoms lie 4.2 Å apart, in rows that are 3.7 Å apart and run at 0° to [10-1] and 90° to [1-21]. Sizes are nominal. The ballistic conductance counts the open channels at 300 K, and isn't a resistivity. It hasn't been checked against measurements."], "members": [{"member": "0.78 nm, of Al5Ru4O", "r²SCAN": -2.77, "PBEsol": -2.75, "RPBE": -2.42}, {"member": "1.12 nm, of Al7Ru6O", "r²SCAN": -2.76, "PBEsol": -2.73, "RPBE": -2.41}], "agreement": {"margin": 0.03, "all methods": {"on_each_member's_sign": {"agree": 2, "disagree": 0}, "on_each_pair's_order": {"agree": 0, "disagree": 0, "too_close_to_tell": 1}}, "PBEsol against r²SCAN": {"on_each_member's_sign": {"agree": 2, "disagree": 0}, "on_each_pair's_order": {"agree": 0, "disagree": 0, "too_close_to_tell": 1}, "mean_difference": 0.025, "mean_absolute_difference_as_percent_of_the_mean_size": 0.9, "mean_absolute_difference_in_changes_between_members_as_percent_of_their_mean_size": null}, "RPBE against r²SCAN": {"on_each_member's_sign": {"agree": 2, "disagree": 0}, "on_each_pair's_order": {"agree": 0, "disagree": 0, "too_close_to_tell": 1}, "mean_difference": 0.35, "mean_absolute_difference_as_percent_of_the_mean_size": 12.7, "mean_absolute_difference_in_changes_between_members_as_percent_of_their_mean_size": null}}}]}